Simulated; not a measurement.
{"property": "energy of slip along a plane", "host": "C", "host_structure": "diamond-cubic", "slip": "slip by 1/2[1 -1 0] on (1 1 0)", "series": ["The slip by 1/2[1 -1 0] on (1 1 0) in diamond-cubic crystals", "Slip in diamond-cubic C"], "definition": "It's the generalised stacking-fault energy: the excess over the perfect crystal, for each unit of area, as the crystal above a plane slips on that below. Its highest value is the unstable fault energy, and isn't a dislocation's Peierls barrier. On the straight path the atoms and the cell relax only along the normal. Its second half mirrors its first. On the free path they also relax sideways, at right angles to the vector. No atom relaxes along the vector, and the plane keeps its smallest cell, so a lower route may exist.", "method": "r²SCAN, with plane waves and PAW, in a leaning periodic cell of 34 atoms with no vacuum, and one slip plane in its 21 Å. The learned potential PET-MAD mapped 99 shifts, up to 0.9 Å to either side of the straight path. Its lowest route gave the free path's starts. The plane waves faded out smoothly about a cutoff of 390 eV, with Gaussian smearing of 0.05 eV, and energies are taken to zero width. It was relaxed on 11×8×1 k-points, and its energy is on 18×13×1 (generalised). The DFT code's search for lower electronic states ran on each final structure, and included magnetic ones. HSE06, PBEsol and LDA repeated the highest points as single points on r²SCAN's structures, at 390, 390 and 390 eV. The structures were scaled by 0.998 for PBEsol and 0.992 for LDA, which brings the pure host to that functional's own volume. HSE06 took the coarser mesh, and its energies add r²SCAN's change from that to the finer one. There is no spin–orbit coupling, and no vibration or temperature. Neighbours are listed out to 1.88 Å, or to 1.22 times the nearest one's distance if that is more.", "known_errors": "The energy of slip hasn't been checked against measurements. Cells half as long again moved six curves' tops by 0.3% on average. A search on a wider grid, with about four times the points, found no lower unbroken path for any of 20 curves drawn at random.", "doubts": ["Some of these results are doubtful; see the notes after them."], "geometry_r2SCAN": {"vector_in_the_printed_cells_ang": [2.517, 0.0, 0.0], "its_length_ang": 2.517, "gap_between_the_atomic_planes_ang": 1.259}, "straight_path": {"highest_energy_mJ_per_m2": {"r2SCAN": 12239, "HSE06": 13266, "PBEsol": 13345, "LDA": 14139}, "agreement": "The methods agree on the sign. They span 1.9e+03, or 14% of their mean size.", "its_share_of_the_vector": 0.5, "steepest_slope_r2SCAN_GPa": 172.75, "curve_r2SCAN": {"share_of_the_vector": [0.1, 0.2, 0.3, 0.4, 0.44, 0.5], "energy_mJ_per_m2": [1013, 3938, 8112, 11983, 12231, 12239], "restoring_stress_GPa": [79.96, 148.53, 172.02, 124.83, 1.23, 0.0], "expansion_along_the_normal_ang": [0.0, 0.02, 0.1, 0.25, 1.59, 1.64], "gap_on_the_mesh_eV": [4.08, 3.19, 1.9, 0.55, 1.09, 1.12], "largest_moment_muB": [0.0, 0.0, 0.0, 0.0, 0.49, 0.49], "shortest_distance_across_the_plane_ang": ["C–C 1.57", "C–C 1.65", "C–C 1.83", "C–C 2.10", "C–C 3.29", "C–C 3.39"]}, "at_the_highest_point_r2SCAN": {"on_the_coarser_mesh_mJ_per_m2": 12239, "nearest_inequivalent_atoms": [{"element": "C", "height_ang": -5.23, "neighbours_ang": "4 C at 1.541", "bader_charge_e": 0.0, "moment_muB": -0.0}, {"element": "C", "height_ang": -3.97, "neighbours_ang": "3 C at 1.540, 1 C at 1.551", "bader_charge_e": 0.0, "moment_muB": 0.03}, {"element": "C", "height_ang": -2.7, "neighbours_ang": "1 C at 1.486, 2 C at 1.541, 1 C at 1.552", "bader_charge_e": 0.04, "moment_muB": 0.01}, {"element": "C", "height_ang": -1.51, "neighbours_ang": "1 C at 1.486, 2 C at 1.541", "bader_charge_e": -0.04, "moment_muB": 0.49}], "cell_ang": [[2.517, 0.0, 0.0], [0.0, 3.56, 0.0], [0.0, -1.78, 23.039]], "atoms_ang": ["C 1.259 1.780 -0.241", "C 0.000 2.670 -0.241", "C 0.000 0.000 1.018", "C 1.259 0.890 1.018", "C 1.259 1.780 2.276", "C 0.000 2.670 2.276", "C 0.000 0.000 3.535", "C 1.259 0.890 3.535", "C 1.259 1.780 4.794", "C 0.000 2.670 4.794", "C 0.000 0.000 6.050", "C 1.259 0.890 6.049", "C 1.259 1.780 7.321", "C 0.000 2.670 7.321", "C 0.000 0.000 8.511", "C 1.259 0.890 8.511", "C 0.000 1.780 11.530", "C 1.259 -0.890 11.530", "C 1.259 0.000 12.720", "C 0.000 0.890 12.720", "C 0.000 1.780 13.991", "C 1.259 -0.890 13.991", "C 1.259 0.000 15.247", "C 0.000 0.890 15.247", "C 0.000 1.780 16.506", "C 1.259 -0.890 16.506", "C 1.259 0.000 17.764", "C 0.000 0.890 17.764", "C 0.000 1.780 19.023", "C 1.259 -0.890 19.023", "C 1.259 0.000 20.281", "C 0.000 0.890 20.281", "C 0.000 1.780 21.540", "C 1.259 -0.890 21.540"]}}, "free_path": "It leapt 1.8 Å sideways between two points, past a ridge that wasn't calculated, so it gives no barrier.", "perfect_crystal_r2SCAN": {"space_group": "Fd-3m (227)", "unstrained_cell_to_which_the_indices_refer": {"a_ang": 3.56, "b_ang": 3.56, "c_ang": 3.56, "alpha": 90.0, "beta": 90.0, "gamma": 90.0}, "bulk_modulus_at_fixed_shape_and_sites_GPa": 452, "unstrained_gap_eV": 4.36, "atoms": [{"element": "C", "neighbours_ang": "4 C at 1.541", "bader_charge_e": 0.0}]}, "notes_on_the_results": {"doubts": ["On the straight path the crystal came apart at 0.44 and 0.50 of the vector, so the energy there is that of two constrained faces, and no barrier to slip."]}, "run_times": ["r²SCAN relaxation of the perfect crystal, in the DFT code (2 atoms): 6 s on 8 vCPUs (AMD EPYC).", "a search of paths of slip on the learned potential PET-MAD (20 atoms): 43 s on 16 vCPUs (AMD EPYC).", "r²SCAN single points of the perfect crystal, in the DFT code (34 atoms): 37 s on 8 vCPUs (AMD EPYC).", "r²SCAN relaxations and single points along a slip, in the DFT code, 17 runs (34 atoms): 42 to 930 s each on 16 vCPUs (AMD EPYC, Intel Xeon).", "HSE06 single points on r²SCAN's structures, in the DFT code (34 atoms): 316 s on 16 vCPUs (AMD EPYC).", "PBEsol search for the perfect crystal's volume, in the DFT code (2 atoms): 3 s on 8 vCPUs (AMD EPYC).", "PBEsol single points on r²SCAN's structures, in the DFT code (34 atoms): 122 s on 16 vCPUs (Intel Xeon).", "LDA search for the perfect crystal's volume, in the DFT code (2 atoms): 3 s on 8 vCPUs (AMD EPYC).", "LDA single points on r²SCAN's structures, in the DFT code (34 atoms): 173 s on 16 vCPUs (Intel Xeon)."]}